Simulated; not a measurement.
{"material": "P-3m1 Co₂AlSi₂(0001) on I-42d AgGaS₂(101)", "family": "metals on semiconductors and insulators", "design": {"substrate": "AgGaS2", "film": "Co2AlSi2", "fit": 1}, "method": "One abrupt interface between two stoichiometric slabs in vacuum, at 0 K, with the film strained to the substrate. Indices are on the axes of each space group's standard setting. Each crystal was relaxed beforehand in r²SCAN+rVV10 in VASP. The learned potential PET-MAD ranked its faces and endings, and with D3 chose the arrangement, and but for magnetic metals and some other magnets set the film's thinning and inner displacements and each slab's far face, which DFT holds as they are. r²SCAN+rVV10 in our DFT code (PAW, 480 eV, dipole correction) relaxed up to 6 Å on each side of the interface, and the same atoms of each slab alone, for up to three pairs of endings. The values are those of the pair with the highest work of separation less the cost of its two cuts, which is the potential's less what the bare slabs gain in DFT. Band edges are those of the unstrained bulk crystals in HSE06, plus any spin–orbit shift from r²SCAN in VASP, lined up by the atoms' potentials in each slab's middle, and followed to the interface along any field there.", "check_against_measurements": {"summary": "The barriers were compared with published measurements on 249 pairs, whatever face was measured and with a pair's two barriers related by its measured gap, and were 0.45 eV off for electrons and 0.53 for holes (root mean square), with the largest misses on wide gaps. Their differences between two substrates under one metal beat predicting none, though for electrons only narrowly without the gaps of over 5 eV, but those between two metals on one substrate didn't: they were 0.44 eV off against 0.38, though 70% of those measured at 0.2 eV or more had the right sign. The works were compared with those of 62 pairs, mostly from liquid drops on ceramics or glass and then raised by 28% (the median by which the solid metals' calculated surface energies exceed their liquids' measured surface tensions), and were 0.76 J/m² too high on average, most of all on nitrides, SiC and diamond, and their differences were worse than predicting none (1.04 against 0.54 J/m²). The dipole is unchecked. Where two metals' barriers were calculated to differ by 0.65 eV or more, the measured difference was typically a third of that, so a ranking of metals is the calculation's, and may not hold in real contacts. The 25 electron barriers that were calculated at 0.6 eV or less, with 1.5 eV or more for holes, were 0.5 eV too low on average. About a fifth of the library was added after this comparison: most of its magnets, ordered alloys and semimetals, every crystal of over 24 atoms, and those with Pr, Nd or a noble gas. Eleven electron barriers with those metals, seven of them Cr's, were then 0.77 eV off, or 0.43 without Cr on BN, which was 2.2 eV too low. Three more were stopped unfinished.", "properties": {"electron barrier": {"bar": "missed, with an error in a change of substrate of 0.63 eV, against a bar of 0.40 and 1.31 for predicting no change", "least_change_taken_as_resolved": "0.65 eV"}, "hole barrier": {"bar": "missed, with an error in a change of substrate of 0.80 eV, against a bar of 0.40 and 1.71 for predicting no change", "least_change_taken_as_resolved": "0.8 eV"}}, "failed": {"a barrier's change between two metals on one substrate": "an error of 0.44 eV, against a bar of 0.40 and 0.38 for predicting no change", "work of separation": "an error in a change of 1.04 J/m², against a bar of 0.45 and 0.54 for predicting no change"}}, "known_limit": "Against measurements of liquid metals on crystals with a gap, this method's works of separation did worse than predicting no change. They are those of ideal, clean faces, and can be many times the measured ones, above all on diamond, SiC and nitrides. Our DFT code often warns that a k-mesh, which is shifted off Γ, lacks the crystal's symmetry. For 107 bulk crystals with that warning, the HSE06 gaps were within 0.1 eV of VASP's. Its effect on the slabs is untested.", "warnings": ["Nothing tests how far the two crystals would react in time, or whether this interface could be grown. Other faces, endings or oxygen contents can give very different values."], "caution": "Some of these results are doubtful; see the notes after them.", "substrate": {"formula": "AgGaS2", "space_group": "I-42d", "lattice_lengths_A": [5.735, 5.735, 10.313], "face": "(101)", "cells_in_the_ending": 1, "outer_planes_before_relaxing": "Ag, S at 0.6 Å, Ag at 1.3 Å, S at 2.1 Å", "on_the_relaxed_bare_face": "each element's outermost atom lies at a depth of 0.0 Å for S, 0.4 Å for Ag and 2.0 Å for Ga", "hse06_gap_eV": 2.27, "r2scan_rvv10_gap_without_spin_orbit_coupling_eV": 1.56, "spin_orbit_coupling_included": true, "bare_ionisation_energy_eV": 6.22, "bare_electron_affinity_eV": 3.95}, "film": {"formula": "Co2AlSi2", "space_group": "P-3m1", "lattice_lengths_A": [3.884, 3.884, 4.58], "face": "(0001)", "cells_in_the_ending": 1, "outer_planes_before_relaxing": "Si, Co at 0.9 Å, Al at 1.6 Å, Co at 2.3 Å", "on_the_relaxed_bare_face": "each element's outermost atom lies at a depth of 0.0 Å for Si, 0.8 Å for Co and 1.5 Å for Al", "note": "The lattice lengths are the unstrained crystal's, and the bare levels the strained film's.", "bare_work_function_eV": 5.01}, "fit": "8 cells of Co₂AlSi₂(0001) on 3 of AgGaS₂(101), with [1-100] along [11-1], in 101.5 Å² and 240 atoms; the film is strained by +1.9% and −4.7% in the plane and +1.1% along its normal", "values": {"electron_barrier_eV": 0.64, "hole_barrier_eV": 1.64, "work_of_separation_J_per_m2": 1.33, "shortest_distance_across_A": 2.22, "interface_dipole_eV": 0.43}, "standard_errors": {}, "definitions": {"electron_barrier_eV": "The substrate's conduction edge less the Fermi level.", "hole_barrier_eV": "The Fermi level less the substrate's valence edge.", "work_of_separation_J_per_m2": "The energy to part the interface into two relaxed slabs, with the film still strained.", "shortest_distance_across_A": "The shortest distance between an atom of the substrate and one of the film.", "interface_dipole_eV": "How far joining raises the film's levels against the substrate's, from where a common vacuum level puts them."}, "search": ["the learned potential PET-MAD, with D3's dispersion, relaxed 32 placings of 2 pairs of endings, and has a work of separation of 1.57 J/m² for this one", "AgGaS₂ ends, before relaxing and in one cell of its face, in Ag, S at 0.6 Å, Ag at 1.3 Å, S at 2.1 Å", "Co₂AlSi₂ ends, before relaxing and in one cell of its face, in Si, Co at 0.9 Å, Al at 1.6 Å, Co at 2.3 Å"], "other_endings": ["in the same DFT with AgGaS₂ ending in S, Ga at 0.4 Å, S at 1.1 Å, Ga at 1.7 Å, which ranks 0.32 J/m² behind: electron barrier 0.60 eV, hole barrier 1.67 eV, dipole +0.12 eV and work of separation 1.01 J/m², with a bare ionisation energy of 6.57 eV for AgGaS₂ and Si–S nearest across (its joined cell's furthest atom, of Ga, moved 1.39 Å; less sure, for a rearranged joined cell)"], "bonding": "shortest distance across 2.22 Å (Si–S, the film's atom first); contacts within 1.17 times their covalent radii and 0.7 Å of both atoms' shortest: Si–S 3.0 per nm² at 2.22–2.25 Å, Co–S 1.0 per nm² at 2.30 Å, Si–Ag 10.8 per nm² at 2.52–2.84 Å, Co–Ag 5.9 per nm² at 2.53–2.68 Å", "structure": {"cell_A": [[-2.867, 5.9, 0.0], [-14.337, -5.9, 0.0], [0.0, 0.0, 51.2]], "symbols": "S Ga S Ga S Ag S Ag S Ga S Ga S Ag S Ag S Ga S Ga S Ag S Ag S Ga S Ga S Ag S Ag S Ga S Ga S Ag S Ag S Ga S Ga S Ag S Ag S Ga S Ga S Ag S Ag S Ga S Ga S Ag S Ag S Ga S Ga S Ag S Ag S Ga S Ga S Ag S Ag S Ga S Ga S Ag S Ag S Ga S Ga S Ag S Ag S Ga S Ga S Ag S Ag S Ga S Ga S Ag S Ag S Ga S Ga S Ag S Ag Si Co Al Co Si Si Co Al Co Si Si Co Al Co Si Si Co Al Co Si Si Co Al Co Si Si Co Al Co Si Si Co Al Co Si Si Co Al Co Si Si Co Al Co Si Si Co Al Co Si Si Co Al Co Si Si Co Al Co Si Si Co Al Co Si Si Co Al Co Si Si Co Al Co Si Si Co Al Co Si Si Co Al Co Si Si Co Al Co Si Si Co Al Co Si Si Co Al Co Si Si Co Al Co Si Si Co Al Co Si Si Co Al Co Si Si Co Al Co Si", "substrate_atoms": 120, "positions_from_the_learned_potential_A": [[-7.09, 3.41, 6.75], [-3.21, -0.84, 7.76], [-9.88, 1.16, 7.54], [-8.6, 2.86, 8.31], [-4.18, 4.71, 8.87], [-5.61, 0.82, 9.58], [-7.41, 2.48, 10.25], [-5.74, 4.29, 10.85], [-10.04, 0.33, 11.7], [-8.6, 2.05, 12.14], [-4.08, 3.87, 12.76], [-5.73, -0.21, 13.39], [-7.17, 1.51, 13.83], [-5.73, 3.44, 14.64], [-4.52, -0.64, 15.27], [-8.6, 1.19, 15.9], [-4.3, 3.12, 16.71], [-5.73, -1.07, 17.15], [-6.95, 0.76, 17.78], [-5.73, 2.58, 18.4], [-4.3, -1.6, 18.84], [-8.6, 0.33, 19.66], [-10.25, 2.15, 20.28], [-5.73, -1.93, 20.91], [-7.17, 0.0, 21.72], [-5.73, 1.72, 22.16], [-6.95, 3.54, 22.79], [-2.87, -0.53, 23.41], [-10.04, 1.18, 23.85], [-8.6, 3.11, 24.67], [-4.52, 4.94, 25.29], [-5.46, 0.62, 26.08], [-7.0, 2.63, 26.57], [-5.61, 4.36, 27.19], [-9.8, 0.33, 28.0], [-8.5, 2.23, 28.22], [-4.13, 3.84, 28.86], [-10.14, -0.42, 30.42], [-7.2, 2.22, 30.03], [-3.43, -1.15, 30.43], [-15.69, -2.49, 6.75], [-14.68, -0.84, 7.76], [-4.15, 1.16, 7.54], [-2.86, 2.86, 8.31], [-12.78, -1.19, 8.87], [-14.21, -5.08, 9.58], [-1.68, 2.48, 10.25], [-14.34, -1.61, 10.85], [-4.3, 0.33, 11.7], [-2.87, 2.05, 12.14], [-12.69, -2.03, 12.76], [-2.87, 5.69, 13.39], [-1.43, 1.51, 13.83], [-14.34, -2.46, 14.64], [-15.99, -0.64, 15.27], [-2.87, 1.19, 15.9], [-12.9, -2.78, 16.71], [-2.87, 4.83, 17.15], [-1.22, 0.76, 17.78], [-14.34, -3.32, 18.4], [-15.77, -1.6, 18.84], [-2.87, 0.33, 19.66], [-4.52, 2.15, 20.28], [-2.87, 3.97, 20.91], [-1.43, 0.0, 21.72], [-14.34, -4.18, 22.16], [-15.55, -2.36, 22.79], [-14.34, -0.53, 23.41], [-4.3, 1.18, 23.85], [-2.87, 3.11, 24.67], [-13.12, -0.96, 25.29], [-14.2, -5.15, 25.98], [-1.39, 2.68, 26.65], [-14.36, -1.46, 27.13], [-3.98, 0.17, 28.13], [-2.74, 2.1, 28.43], [-12.59, -1.71, 28.54], [-6.43, -0.23, 30.46], [-1.06, 1.74, 29.92], [-13.96, -2.01, 30.5], [-9.95, -2.49, 6.75], [-8.94, -0.84, 7.76], [-12.75, -4.74, 7.54], [-11.46, -3.04, 8.31], [-7.05, -1.19, 8.87], [-11.34, 0.82, 9.58], [-10.28, -3.43, 10.25], [-8.61, -1.61, 10.85], [-15.77, 0.33, 11.7], [-11.47, -3.85, 12.14], [-6.95, -2.03, 12.76], [-11.47, -0.21, 13.39], [-12.9, 1.51, 13.83], [-8.6, -2.46, 14.64], [-10.25, -0.64, 15.27], [-11.47, -4.71, 15.9], [-7.17, -2.78, 16.71], [-11.47, -1.07, 17.15], [-12.69, 0.76, 17.78], [-8.6, -3.32, 18.4], [-10.04, -1.6, 18.84], [-14.34, 0.33, 19.66], [-13.12, -3.75, 20.28], [-11.47, -1.93, 20.91], [-12.9, 0.0, 21.72], [-11.47, 1.72, 22.16], [-9.82, -2.36, 22.79], [-8.6, -0.53, 23.41], [-12.9, -4.72, 23.85], [-11.47, -2.79, 24.67], [-7.39, -0.96, 25.29], [-11.34, 0.73, 25.97], [-10.0, -3.31, 26.78], [-8.68, -1.47, 27.09], [-15.63, 0.24, 28.0], [-11.59, -3.75, 28.41], [-7.02, -1.9, 28.6], [-16.84, -0.51, 30.32], [-10.74, -3.79, 30.64], [-8.1, -3.13, 30.46], [-13.62, 1.29, 44.45], [-14.95, -0.43, 43.7], [-12.69, -0.68, 43.0], [-13.65, 1.29, 42.13], [-15.0, -0.43, 41.33], [-13.64, 1.29, 39.9], [-14.98, -0.43, 39.06], [-12.72, -0.68, 38.3], [-13.69, 1.29, 37.54], [-15.03, -0.43, 36.69], [-13.67, 1.29, 35.28], [-15.0, -0.4, 34.44], [-12.76, -0.66, 33.7], [-13.7, 1.26, 32.8], [-15.09, -0.47, 32.14], [-2.87, 5.71, 44.45], [-4.19, 3.99, 43.7], [-1.94, 3.75, 43.0], [-2.9, 5.71, 42.13], [-4.25, 3.99, 41.33], [-2.89, 5.72, 39.9], [-4.23, 3.99, 39.06], [-1.97, 3.75, 38.3], [-2.94, 5.71, 37.54], [-4.27, 3.99, 36.71], [-2.92, 5.73, 35.28], [-4.26, 4.01, 34.49], [-2.0, 3.76, 33.69], [-2.98, 5.72, 32.93], [-4.28, 3.98, 32.16], [-13.98, -2.4, 44.45], [-0.97, 1.78, 43.7], [-13.05, -4.37, 43.0], [-14.01, -2.4, 42.13], [-1.02, 1.78, 41.33], [-14.0, -2.4, 39.9], [-1.0, 1.78, 39.06], [-13.08, -4.37, 38.3], [-14.05, -2.4, 37.54], [-1.05, 1.78, 36.7], [-14.03, -2.4, 35.29], [-1.02, 1.78, 34.47], [-13.1, -4.36, 33.59], [-14.07, -2.4, 32.99], [-1.19, 1.81, 32.1], [-6.45, 4.24, 44.45], [-7.78, 2.52, 43.7], [-5.52, 2.27, 43.0], [-6.49, 4.24, 42.13], [-7.83, 2.52, 41.33], [-6.47, 4.24, 39.9], [-7.81, 2.52, 39.06], [-5.55, 2.27, 38.3], [-6.52, 4.24, 37.54], [-7.85, 2.52, 36.7], [-6.49, 4.25, 35.29], [-7.83, 2.51, 34.47], [-5.58, 2.27, 33.64], [-6.54, 4.22, 32.97], [-7.92, 2.5, 32.1], [-3.23, 2.03, 44.45], [-4.55, 0.31, 43.7], [-2.3, 0.06, 43.0], [-3.26, 2.03, 42.13], [-4.61, 0.3, 41.33], [-3.25, 2.03, 39.9], [-4.59, 0.3, 39.06], [-2.33, 0.06, 38.3], [-3.3, 2.02, 37.54], [-4.63, 0.3, 36.71], [-3.28, 2.03, 35.3], [-4.61, 0.3, 34.48], [-2.36, 0.07, 33.64], [-3.34, 2.05, 32.99], [-4.59, 0.34, 32.16], [-10.04, 2.76, 44.45], [-11.36, 1.04, 43.7], [-9.11, 0.8, 43.0], [-10.07, 2.76, 42.13], [-11.42, 1.04, 41.33], [-10.06, 2.77, 39.9], [-11.4, 1.04, 39.06], [-9.14, 0.8, 38.3], [-10.11, 2.76, 37.54], [-11.45, 1.04, 36.7], [-10.07, 2.76, 35.29], [-11.42, 1.03, 34.47], [-9.15, 0.79, 33.69], [-10.11, 2.75, 32.96], [-11.38, 1.0, 32.19], [-6.81, 0.55, 44.45], [-8.14, -1.17, 43.7], [-5.88, -1.42, 43.0], [-6.84, 0.55, 42.13], [-8.19, -1.17, 41.33], [-6.83, 0.55, 39.9], [-8.17, -1.17, 39.06], [-5.91, -1.42, 38.3], [-6.88, 0.55, 37.54], [-8.21, -1.17, 36.71], [-6.84, 0.54, 35.29], [-8.2, -1.19, 34.48], [-5.92, -1.42, 33.64], [-6.9, 0.54, 32.98], [-8.24, -1.16, 32.19], [-10.4, -0.92, 44.45], [-11.72, -2.64, 43.7], [-9.47, -2.89, 43.0], [-10.43, -0.92, 42.13], [-11.78, -2.65, 41.33], [-10.42, -0.92, 39.9], [-11.75, -2.65, 39.06], [-9.5, -2.89, 38.3], [-10.46, -0.93, 37.54], [-11.8, -2.65, 36.69], [-10.44, -0.93, 35.29], [-11.77, -2.67, 34.43], [-9.52, -2.91, 33.72], [-10.5, -0.95, 32.95], [-11.89, -2.52, 32.09]], "relaxed_positions_A": [[-7.09, 3.41, 6.75], [-3.21, -0.84, 7.76], [-9.88, 1.16, 7.54], [-8.6, 2.86, 8.31], [-4.18, 4.71, 8.87], [-5.61, 0.82, 9.58], [-7.41, 2.48, 10.25], [-5.74, 4.29, 10.85], [-10.04, 0.33, 11.7], [-8.6, 2.05, 12.14], [-4.08, 3.87, 12.76], [-5.73, -0.21, 13.39], [-7.17, 1.51, 13.83], [-5.73, 3.44, 14.64], [-4.52, -0.64, 15.27], [-8.6, 1.19, 15.9], [-4.3, 3.12, 16.71], [-5.73, -1.07, 17.15], [-6.95, 0.76, 17.78], [-5.73, 2.58, 18.4], [-4.3, -1.6, 18.84], [-8.6, 0.33, 19.66], [-10.25, 2.15, 20.28], [-5.73, -1.93, 20.91], [-7.17, 0.0, 21.72], [-5.73, 1.72, 22.16], [-6.95, 3.54, 22.79], [-2.87, -0.53, 23.41], [-10.04, 1.18, 23.85], [-8.6, 3.11, 24.67], [-4.52, 4.94, 25.29], [-5.46, 0.62, 26.08], [-7.0, 2.63, 26.56], [-5.61, 4.34, 27.19], [-9.79, 0.32, 28.0], [-8.49, 2.22, 28.22], [-4.12, 3.85, 28.85], [-10.1, -0.38, 30.43], [-7.18, 2.25, 30.03], [-3.46, -1.12, 30.43], [-15.69, -2.49, 6.75], [-14.68, -0.84, 7.76], [-4.15, 1.16, 7.54], [-2.86, 2.86, 8.31], [-12.78, -1.19, 8.87], [-14.21, -5.08, 9.58], [-1.68, 2.48, 10.25], [-14.34, -1.61, 10.85], [-4.3, 0.33, 11.7], [-2.87, 2.05, 12.14], [-12.69, -2.03, 12.76], [-2.87, 5.69, 13.39], [-1.43, 1.51, 13.83], [-14.34, -2.46, 14.64], [-15.99, -0.64, 15.27], [-2.87, 1.19, 15.9], [-12.9, -2.78, 16.71], [-2.87, 4.83, 17.15], [-1.22, 0.76, 17.78], [-14.34, -3.32, 18.4], [-15.77, -1.6, 18.84], [-2.87, 0.33, 19.66], [-4.52, 2.15, 20.28], [-2.87, 3.97, 20.91], [-1.43, 0.0, 21.72], [-14.34, -4.18, 22.16], [-15.55, -2.36, 22.79], [-14.34, -0.53, 23.41], [-4.3, 1.18, 23.85], [-2.87, 3.11, 24.67], [-13.12, -0.96, 25.29], [-14.2, -5.16, 25.98], [-1.4, 2.67, 26.65], [-14.36, -1.48, 27.12], [-3.98, 0.17, 28.09], [-2.75, 2.1, 28.43], [-12.62, -1.71, 28.54], [-6.42, -0.22, 30.46], [-1.08, 1.7, 29.93], [-13.99, -2.03, 30.5], [-9.95, -2.49, 6.75], [-8.94, -0.84, 7.76], [-12.75, -4.74, 7.54], [-11.46, -3.04, 8.31], [-7.05, -1.19, 8.87], [-11.34, 0.82, 9.58], [-10.28, -3.43, 10.25], [-8.61, -1.61, 10.85], [-15.77, 0.33, 11.7], [-11.47, -3.85, 12.14], [-6.95, -2.03, 12.76], [-11.47, -0.21, 13.39], [-12.9, 1.51, 13.83], [-8.6, -2.46, 14.64], [-10.25, -0.64, 15.27], [-11.47, -4.71, 15.9], [-7.17, -2.78, 16.71], [-11.47, -1.07, 17.15], [-12.69, 0.76, 17.78], [-8.6, -3.32, 18.4], [-10.04, -1.6, 18.84], [-14.34, 0.33, 19.66], [-13.12, -3.75, 20.28], [-11.47, -1.93, 20.91], [-12.9, 0.0, 21.72], [-11.47, 1.72, 22.16], [-9.82, -2.36, 22.79], [-8.6, -0.53, 23.41], [-12.9, -4.72, 23.85], [-11.47, -2.79, 24.67], [-7.39, -0.96, 25.29], [-11.33, 0.74, 25.99], [-10.02, -3.29, 26.79], [-8.67, -1.48, 27.1], [-15.62, 0.24, 27.98], [-11.6, -3.74, 28.43], [-7.02, -1.91, 28.6], [-16.76, -0.45, 30.31], [-10.75, -3.77, 30.64], [-8.1, -3.12, 30.49], [-13.63, 1.29, 44.51], [-14.95, -0.43, 43.76], [-12.7, -0.68, 43.06], [-13.66, 1.29, 42.19], [-15.01, -0.44, 41.39], [-13.65, 1.29, 39.96], [-14.98, -0.44, 39.12], [-12.73, -0.68, 38.36], [-13.69, 1.28, 37.6], [-15.03, -0.43, 36.74], [-13.67, 1.29, 35.33], [-14.98, -0.41, 34.48], [-12.75, -0.67, 33.75], [-13.69, 1.24, 32.76], [-15.09, -0.49, 32.19], [-2.88, 5.71, 44.51], [-4.2, 3.99, 43.76], [-1.94, 3.74, 43.06], [-2.91, 5.71, 42.19], [-4.25, 3.99, 41.39], [-2.9, 5.71, 39.96], [-4.23, 3.99, 39.12], [-1.97, 3.74, 38.36], [-2.94, 5.71, 37.6], [-4.28, 3.99, 36.75], [-2.91, 5.73, 35.33], [-4.24, 4.01, 34.53], [-2.0, 3.76, 33.75], [-2.98, 5.72, 32.92], [-4.28, 3.95, 32.21], [-13.99, -2.4, 44.51], [-0.97, 1.78, 43.76], [-13.05, -4.37, 43.06], [-14.02, -2.4, 42.19], [-1.03, 1.78, 41.39], [-14.01, -2.4, 39.96], [-1.01, 1.78, 39.12], [-13.09, -4.37, 38.36], [-14.05, -2.4, 37.6], [-1.06, 1.77, 36.75], [-14.02, -2.42, 35.34], [-1.01, 1.77, 34.5], [-13.09, -4.37, 33.66], [-14.08, -2.42, 33.0], [-1.21, 1.8, 32.14], [-6.46, 4.24, 44.51], [-7.78, 2.52, 43.76], [-5.53, 2.27, 43.06], [-6.49, 4.24, 42.19], [-7.84, 2.51, 41.39], [-6.48, 4.24, 39.96], [-7.82, 2.51, 39.12], [-5.56, 2.27, 38.36], [-6.53, 4.23, 37.6], [-7.86, 2.51, 36.75], [-6.49, 4.24, 35.35], [-7.82, 2.51, 34.51], [-5.57, 2.26, 33.72], [-6.53, 4.21, 32.98], [-7.89, 2.49, 32.15], [-3.23, 2.02, 44.51], [-4.56, 0.3, 43.76], [-2.3, 0.06, 43.06], [-3.27, 2.02, 42.19], [-4.61, 0.3, 41.39], [-3.25, 2.03, 39.96], [-4.59, 0.3, 39.12], [-2.33, 0.06, 38.36], [-3.3, 2.02, 37.6], [-4.64, 0.3, 36.75], [-3.28, 2.02, 35.35], [-4.6, 0.29, 34.51], [-2.35, 0.06, 33.69], [-3.33, 2.05, 33.02], [-4.59, 0.35, 32.2], [-10.04, 2.76, 44.51], [-11.37, 1.04, 43.76], [-9.11, 0.79, 43.06], [-10.08, 2.76, 42.19], [-11.42, 1.04, 41.39], [-10.06, 2.76, 39.96], [-11.4, 1.04, 39.12], [-9.14, 0.79, 38.36], [-10.11, 2.76, 37.6], [-11.45, 1.04, 36.75], [-10.07, 2.76, 35.34], [-11.42, 1.03, 34.5], [-9.14, 0.78, 33.74], [-10.09, 2.75, 32.98], [-11.37, 0.99, 32.21], [-6.82, 0.55, 44.51], [-8.14, -1.17, 43.76], [-5.89, -1.42, 43.06], [-6.85, 0.55, 42.19], [-8.2, -1.17, 41.39], [-6.84, 0.55, 39.96], [-8.17, -1.17, 39.12], [-5.92, -1.42, 38.36], [-6.88, 0.55, 37.6], [-8.22, -1.18, 36.75], [-6.84, 0.54, 35.34], [-8.19, -1.19, 34.51], [-5.91, -1.42, 33.7], [-6.89, 0.54, 32.99], [-8.22, -1.16, 32.21], [-10.4, -0.93, 44.51], [-11.73, -2.65, 43.76], [-9.47, -2.89, 43.06], [-10.43, -0.93, 42.19], [-11.78, -2.65, 41.39], [-10.42, -0.92, 39.96], [-11.76, -2.65, 39.12], [-9.5, -2.9, 38.36], [-10.47, -0.93, 37.6], [-11.8, -2.65, 36.73], [-10.43, -0.94, 35.34], [-11.76, -2.67, 34.46], [-9.51, -2.92, 33.73], [-10.49, -0.95, 32.97], [-11.89, -2.53, 32.13]], "largest_force_eV_per_A": 0.019}, "notes_on_the_results": {"warnings": ["The joined cell has rearranged, moving an atom of Ag in AgGaS₂ by 1.6 Å, and another search could end elsewhere.", "The crystals have begun to react or mix, and the values include that. These atoms have lost at least half of their shortest bonds to their own crystal, and are bonded to the other: 1 Ag of AgGaS₂ (from S to Si)."]}, "run_times": ["structure search with the learned potential PET-MAD and D3 (240 atoms): 552 s on 16 vCPUs (AMD EPYC).", "r²SCAN+rVV10 potentials and edges of a bulk crystal in our DFT code (8 atoms): 6 s on 16 vCPUs (AMD EPYC).", "HSE06 band edges of a bulk crystal in our DFT code (8 atoms): 11 s on 16 vCPUs (AMD EPYC).", "r²SCAN+rVV10 relaxation of a slab in our DFT code, 5 runs (120 to 240 atoms): 153 to 2,717 s each on 16 vCPUs (AMD EPYC, Intel Xeon).", "r²SCAN+rVV10 single point of a slab in our DFT code, 2 runs (240 atoms): 524 to 557 s each on 60 vCPUs (Intel Xeon).", "r²SCAN+rVV10 single point of a slab in our DFT code, 3 runs (120 atoms): 79 to 182 s each on 16 vCPUs (AMD EPYC, Intel Xeon)."]}